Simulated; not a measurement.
{"formula": "La2Ag7Al3", "space_group": "P2/m", "property": "Bader charges", "method": {"name": "r²SCAN, with Bader's analysis of the density", "program": "our DFT code", "known_error": "In our tests on over 100 crystals, our DFT code's and VASP's mean charges of an element differed by 0.01 e in the median, and by about 0.3 e at most, in perchlorates, where our DFT code's match a calculation with all the electrons."}, "notes": ["Sites are numbered by element in the order of the structure's list, and are given only where an element's atoms differ by 0.05 e or more.", "A Bader charge is not an oxidation state: in a salt it's usually smaller, and in an alloy it also counts how the atoms share the space.", "Our own script averages the atoms' charges, and gives any maximum of the density on a bond between two like atoms of a non-metal or metalloid to those atoms.", "Electrons between the atoms, as in an electride, count as an atom's unless the density has a maximum there."], "structure": {"cell": {"a": 5.678, "b": 4.553, "c": 9.474, "beta": 90.66}, "sites": [["La", "2m", 0.243, 0, 0.7482], ["Ag", "1b", 0, 0.5, 0], ["Ag", "1e", 0.5, 0.5, 0], ["Ag", "1f", 0, 0.5, 0.5], ["Ag", "2m", 0.2535, 0, 0.0943], ["Ag", "2m", 0.2693, 0, 0.4113], ["Al", "1h", 0.5, 0.5, 0.5], ["Al", "2n", 0.2479, 0.5, 0.2489]], "relaxed_in": "r²SCAN", "starting_structure": "a guess, made by putting other elements into another crystal's structure, and relaxing or resizing it with learned potentials"}, "values": {"mean_charges_e": {"La": 1.54, "Ag": -0.72, "Al": 0.66}, "charges_of_unlike_sites_e": {"Ag1": -0.57, "Ag2": -0.52, "Ag3": -0.82, "Ag4": -0.66, "Ag5": -0.91, "Al1": 0.48, "Al2": 0.75}, "mean_basin_volumes_Å3": {"La": 23.3, "Ag": 21.8, "Al": 15.3}}, "ground_state": {"method": "r²SCAN", "program": "our DFT code", "energy_above_hull_meV_per_atom": 4, "magnetic_order": "none"}, "run_times": {"this_property": ["Our DFT code, r²SCAN single point with Bader charges (12 atoms, 378 k-points): 22 s on 16 vCPUs (Intel Xeon)."]}}